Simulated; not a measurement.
{"formula": "Y10Al4Ge11", "space_group": "C2/m", "property": "orbital make-up of the electronic states", "method": {"name": "r²SCAN, with Löwdin's projections of the states", "program": "our DFT code", "known_error": "In our tests on 61 crystals, our DFT code and VASP agreed within 0.05 eV on a centre and 1 point on a share nine times in ten, but another choice of orbitals often changes a share by 10 to 60% of itself, and typically moves a centre by 0.1 eV, or by 0.3 for an early metal's d and 0.7 for a metal's p."}, "notes": ["Our DFT code projects the states on free atoms' orbitals, made orthogonal by Löwdin's method, and our own script averages over energy, so counts and shares are approximate.", "A shell's centre is the mean energy of the middle 80% of its filled states, over all its element's atoms, and its marks are the means around their 10% and 90% points. Its count includes its share of the bonds, so a formally empty shell has one too.", "Energies are from the Fermi level, and states are counted down to −17 eV. A shell may have gaps between its marks, so its centre is a mean and needn't be a level. Weight in a distant band can pull a mark far out, and the centre too.", "Densities of states are of both spins, and are converged to about 5%, except beside narrow peaks and in dips. Those at the Fermi level are averaged over about 0.1 eV, so beside a steep edge they take in its tail.", "The rest of the states lies in shells that aren't named, such as most elements' outer s, or in no orbital, as between the atoms. Most metals' empty p shells aren't projected on, so their neighbours' counts and shares take in part of that weight.", "The d shell of Y is wide enough to take in part of the neighbours' states, so its weight in the filled states and at the Fermi level can be too high."], "values": {"filled_shells": {"Y 4d": {"electrons_per_atom": 2.1, "centre_eV": -2.04, "lower_mark_eV": -7.3, "upper_mark_eV": -0.3}, "Al 3p": {"electrons_per_atom": 2.1, "centre_eV": -3.34, "lower_mark_eV": -9.2, "upper_mark_eV": -0.8}, "Ge 4s": {"electrons_per_atom": 1.3, "centre_eV": -8.59, "lower_mark_eV": -10.6, "upper_mark_eV": -3.6}, "Ge 4p": {"electrons_per_atom": 2.9, "centre_eV": -2.79, "lower_mark_eV": -6.4, "upper_mark_eV": -0.9}}, "states_at_the_fermi_level_per_eV_per_atom": 0.44, "mean_states_per_eV_per_atom_in_ranges_from_the_fermi_level": {"−1.5 to 0 eV": 0.58, "−0.3 to 0 eV": 0.56, "0 to 0.3 eV": 0.3, "0 to 1.5 eV": 0.3}, "shares_at_the_fermi_level_percent": {"Y 4d": 63, "Ge 4p": 20, "Al 3p": 6, "Ge 4s": 3, "the rest": 8}, "states_at_the_fermi_level_per_eV_per_atom_of_its_element": {"Y 4d": 0.69, "Al 3p": 0.17, "Ge 4s": 0.026, "Ge 4p": 0.2}}, "structure": {"cell": {"a": 10.571, "b": 4.085, "c": 25.057, "beta": 98.52}, "sites": [["Y", "4i", 0.0921, 0, 0.1441], ["Y", "4i", 0.1293, 0, 0.4579], ["Y", "4i", 0.26, 0, 0.7411], ["Y", "4i", 0.3481, 0, 0.0565], ["Y", "4i", 0.4811, 0, 0.3432], ["Al", "4i", 0.1945, 0, 0.5995], ["Al", "4i", 0.4159, 0, 0.2025], ["Ge", "2a", 0, 0, 0], ["Ge", "4i", 0.0278, 0, 0.2584], ["Ge", "4i", 0.1916, 0, 0.8545], ["Ge", "4i", 0.1952, 0, 0.3443], ["Ge", "4i", 0.3638, 0, 0.9386], ["Ge", "4i", 0.4155, 0, 0.4569]], "relaxed_in": "r²SCAN", "starting_structure": "a guess, made by putting other elements into another crystal's structure, and relaxing or resizing it with learned potentials"}, "ground_state": {"method": "r²SCAN", "program": "our DFT code", "energy_above_hull_meV_per_atom": 10, "magnetic_order": "none"}, "notes_on_the_results": {"notes": ["Within 1.5 eV of the Fermi level the density of states, per eV and atom and averaged over about 0.1 eV, is highest (0.83) at the lower end of that range. Within 1.5 eV of the Fermi level it is lowest (0.21) at +0.35 eV."]}, "run_times": {"this_property": ["Our DFT code, r²SCAN single point with density of states (25 atoms, 9×9×9 k-mesh, 17×17×17 k-mesh for the density of states): 13 min on 16 vCPUs (AMD EPYC)."]}}